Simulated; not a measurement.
{"property": "binding of a point defect to a dislocation", "host": "W", "host_structure": "bcc", "dislocation": "⟨100⟩ edge dislocation", "burgers_vector": "⟨100⟩, 3.15 Å long", "line": "⟨011⟩", "glide_plane": "{011}", "defect": "Ge in place of W", "series": ["Substitutes for W, and its vacancy, at the ⟨100⟩ edge dislocation in W, by defect", "Ge in place of W at the dislocations of W, by dislocation", "Substitutional Ge at the ⟨100⟩ edge dislocation in bcc elements, by host"], "definition": "The defect's energy in the perfect crystal less that at its best place found at the core, each over the same cell without it, so that a positive value means attraction. The defect is defined by the atoms added and removed, and may take any shape.", "cell": "A periodic cell of 588 atoms, 8.9 Å long along the line, has two straight dislocations of opposite sign. Each lies 20 Å from the nearest other, and the cell was strained to cancel its mean normal stresses across the line, which leaves shear stresses of up to 0.7 GPa. One dislocation takes the defect.", "method": "Plane-wave PAW DFT in our DFT code, at 0 K, with no vibrations or spin–orbit coupling. Every run has a cutoff of 330 eV (the middle of its fade, and below the program's default for many elements), with our DFT code's larger frozen core for W, and Gaussian smearing of 0.25 eV. PBEsol relaxed the structures, at its own lattice. The values in r²SCAN and RPBE are single points on those, scaled to each one's own volume. Each supercell's energy follows our DFT code's search for lower electronic states, magnetic ones included. The reference is a perfect supercell of 252 atoms with the same length along the line. Forces are under 0.02 eV/Å, with the atoms over 11 Å across the line from the defect held, on a 1×1×2 k-mesh that is shifted by a quarter step. Half-shifted meshes of 2×2×7 and 3×3×7 in the two cells, run from the same moments with no new search, change PBEsol's binding by -0.04 eV, which is added to each method's value. They also decide between places within 0.08 eV.", "search": "At the core the learned potential PET-MAD made 47 relaxations, from unlike sites and from random leaps. DFT relaxed 4 structures: the lowest of those and some sites picked for their strain or bonding. The perfect crystal was searched likewise, with 1 in DFT.", "known_errors": "This kind of calculation narrowly missed its check against measurements. r²SCAN gave 9 of 13 bindings within a factor of 1.5 (median error 18%), while H in Al, N in Fe, O in Ta and Ag in Al were 36 to 70% too weak. Differences between like cases had 13 of 16 signs right, but a median error of 53%, where 50% was allowed. That covers only the hosts Al, Fe, Ni, Cu, Ag, Ta and W. In a test with embedded-atom potentials, this cell bound a vacancy 3% more strongly in W and 0% more strongly in Fe than a cell over twice as wide. In 5 DFT repeats, a line at least half as long again changed the binding by 0.015 eV (3%) on average. In 11 random cases, a search twice as wide and from another seed changed none by over 0.03 eV (3%). On nine bindings in Al, Cu, Mo and W, eight of them in smaller cells, r²SCAN in VASP differed by 0.012 eV (2%) on average, and by at most 0.035 eV (9%). On 27 in Al, Nb and Ta it differed by 0.029 eV (4%) on average, and most for Fe, whose moments differed too: by 0.12 eV (14%) in Ta, and by 0.23 eV in Nb, where our DFT code found no binding. In 58 tests of r²SCAN, PBEsol and RPBE on small cells, these settings gave forces within 0.5% of those at 600 eV with the default cores.", "binding_energy_eV": {"PBEsol": 2.06, "r²SCAN": 2.23, "RPBE": 1.99}, "agreement": "All find attraction. They span 0.24 eV, or 11% of their mean size.", "by_place": {"about": "PBEsol's binding at each unlike place that it relaxed, on the relaxations' mesh, plus the finer meshes' change of the best place's binding. So the other rows can be 0.1 eV off.", "columns": ["x from the core's middle (Å)", "y", "the clean site's volume (% over the crystal's)", "nearest atoms", "binding (eV)"], "rows": [[0.8, -1.4, -5.7, "11 W at 2.52–3.12 Å", 2.06], [-0.6, -1.2, 0.9, "9 W at 2.58–2.79 Å", 1.84], [0.8, 1.4, 24.5, "5 W at 2.53–2.85 Å", 1.27], [16.0, -0.6, -0.1, "14 W at 2.73–3.16 Å", -0.01, "between the dislocations"]]}, "structures_in_PBEsol": {"about": "Of the main states. Atoms are given in Å from the guest, with z along the line, and at the core y normal to {011}. The crystal's nearest neighbours are 2.73 Å apart. A Löwdin charge depends on its basis, and suits only a comparison of the two places.", "clean_core": {"atoms_unlike_the_crystal's_by_common_neighbour_analysis_in_4.46_ang_of_line": {"other": 10}}, "at_the_core": {"ang_from_the_core's_middle": 1.6, "side": "the extra half-plane's (compressed)", "clean_site's_Voronoi_volume_percent_over_the_crystal's": -5.7, "nearest_atoms": "11 W at 2.52–3.12 Å", "ang_off_its_site": 0.02, "host_atoms_that_moved_over_0.3_bonds": 0, "Lowdin_charge_e": -0.44, "moment_added_to_the_cell_muB": 0.0, "atoms": ["Ge 0.00 0.00 0.00", "W 0.64 2.44 0.00", "W -1.46 -2.12 0.00", "W -1.33 0.18 -2.22", "W -1.33 0.19 2.22", "W 1.36 0.13 2.24", "W 1.36 0.13 -2.24", "W 1.52 -2.13 0.00", "W -2.70 0.37 0.00", "W 2.76 0.28 0.00", "W 0.03 -2.18 -2.23", "W 0.03 -2.18 2.23"]}, "in_the_perfect_crystal": {"nearest_atoms": "14 W at 2.75–3.14 Å", "ang_off_its_site": 0.0, "host_atoms_that_moved_over_0.3_bonds": 0, "Lowdin_charge_e": -0.43, "moment_added_to_the_cell_muB": 0.0, "atoms": ["Ge 0.00 0.00 0.00", "W 1.59 2.25 0.00", "W -1.59 -2.25 0.00", "W -1.59 0.00 -2.25", "W 1.59 0.00 -2.25", "W -1.59 0.00 2.25", "W 1.59 0.00 2.25", "W -1.59 2.25 0.00", "W 1.59 -2.25 0.00", "W 0.00 2.22 -2.22", "W 0.00 -2.22 2.22", "W 0.00 -2.22 -2.22", "W 0.00 2.22 2.22", "W -3.14 0.00 0.00", "W 3.14 0.00 0.00"]}}, "run_times": ["PBEsol relaxation of the host alone in the dipole's cell, with a search for lower electronic states, in our DFT code (588 atoms): 131 s on one H200.", "a search of a defect's sites and shapes, with the learned potential PET-MAD, 2 runs (252 to 588 atoms): 83 to 185 s each on 16 vCPUs (AMD EPYC).", "PBEsol relaxation of the defect in the dipole's cell, with a search for lower electronic states, in our DFT code, 4 runs (588 atoms): 112 to 132 s each on one H100.", "PBEsol single point of the host alone in the dipole's cell, on a finer mesh, in our DFT code (588 atoms): 66 s on one H200.", "PBEsol single point of the defect in the dipole's cell, on a finer mesh, in our DFT code (588 atoms): 70 s on one H100.", "r²SCAN single point of the defect in the dipole's cell, with a search for lower electronic states, in our DFT code (588 atoms): 191 s on one H100.", "r²SCAN single point of the host alone in the dipole's cell, with a search for lower electronic states, in our DFT code (588 atoms): 182 s on one H200.", "RPBE single point of the defect in the dipole's cell, with a search for lower electronic states, in our DFT code (588 atoms): 102 s on one H100.", "RPBE single point of the host alone in the dipole's cell, with a search for lower electronic states, in our DFT code (588 atoms): 100 s on one H200.", "PBEsol relaxation of the host alone in the perfect supercell, with a search for lower electronic states, in our DFT code (252 atoms): 553 s on 16 vCPUs (AMD EPYC).", "PBEsol relaxation of the defect in the perfect supercell, with a search for lower electronic states, in our DFT code (252 atoms): 27 s on one H100.", "PBEsol single point of the host alone in the perfect supercell, on a finer mesh, in our DFT code (252 atoms): 38 s on one H200.", "PBEsol single point of the defect in the perfect supercell, on a finer mesh, in our DFT code (252 atoms): 31 s on one H100.", "r²SCAN single point of the defect in the perfect supercell, with a search for lower electronic states, in our DFT code (252 atoms): 37 s on one H100.", "r²SCAN single point of the host alone in the perfect supercell, with a search for lower electronic states, in our DFT code (252 atoms): 1,137 s on 16 vCPUs (AMD EPYC).", "RPBE single point of the defect in the perfect supercell, with a search for lower electronic states, in our DFT code (252 atoms): 28 s on one H100.", "RPBE single point of the host alone in the perfect supercell, with a search for lower electronic states, in our DFT code (252 atoms): 642 s on 16 vCPUs (AMD EPYC)."]}